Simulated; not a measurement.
{"formula": "K10SrSi12", "space_group": "I-43m", "property": "effective masses", "method": {"name": "r²SCAN without spin–orbit coupling or phonons, as the bare bands' conductivity masses, averaged over each edge's carriers at 300 K", "program": "The DFT code and BoltzTraP2 26.3.1", "known_error": "We have no test on bands as narrow as its holes', whose masses depend strongly on the functional, and whose real carriers often hop as small polarons, while in our tests the electrons' masses of 12 semiconductors were 8% off HSE06's."}, "notes": ["The distance to the next band is the least at one k-point, among the states within 0.1 eV of the edge.", "Coordinates of k are in the reciprocal axes of the conventional cell.", "The remaining notes are on the crystal's structure and ground state.", "The gap in r²SCAN is typically 20 to 30% too narrow, by our tests."], "caution": "The crystal's structure or ground state is in some doubt; see the notes after the results.", "structure": {"cell": {"a": 11.082}, "sites": [["K", "8c", 0.2061, 0.2061, 0.2061], ["K", "12d", 0.25, 0.5, 0], ["Sr", "2a", 0, 0, 0], ["Si", "24g", 0.0799, 0.0799, 0.7555]], "relaxed_in": "r²SCAN", "starting_structure": "a guess, made by putting other elements into a known structure and scaling its cell"}, "values": {"electron_mass_mₑ": 1.4, "electron_density_of_states_mass_mₑ": 5.5, "effective_density_of_conduction_states_at_300_K_per_cm3": 3.2e+20, "conduction_bottom_at": "near k = (0.5, 0.5, 0.13)", "distance_to_the_next_conduction_band_eV": 0.0, "hole_mass_mₑ": 7.4, "hole_density_of_states_mass_mₑ": 12, "effective_density_of_valence_states_at_300_K_per_cm3": 1.1e+21, "valence_top_at": "Γ", "distance_to_the_next_valence_band_eV": 0.0}, "ground_state": {"method": "r²SCAN", "program": "dft", "energy_above_hull_meV_per_atom": 104, "magnetic_order": "none"}, "notes_on_the_results": {"notes": ["Three bands meet at the valence top, to within 5 meV.", "The remaining notes are on the crystal's structure and ground state.", "The crystal's relaxation moved far from the starting structure."]}, "run_times": {"this_property": ["r²SCAN single point with band energies, 2 runs (23 atoms, 3×3×3 k-mesh): 29 s (bands at 10 k-points) and 37 s (bands at 2 k-points) on 4 vCPUs (Intel Xeon).", "r²SCAN single point with band energies, 5 runs (23 atoms, 3×3×3 k-mesh): from 27 s (bands at 36 k-points) to 2.1 min (bands at 320 k-points) on 16 vCPUs (Intel Xeon), summing to 5.8 min.", "BoltzTraP2, band interpolation and Boltzmann transport (23 atoms, 14 bands, 253 irreducible k-points): 12 s on 4 vCPUs (AMD EPYC).", "Together these used 99 vCPU-minutes."]}}